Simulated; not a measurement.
{"series": "The slip by 1/6[1 1 -2] on (1 1 1) in fcc Pt, by biaxial strain", "what_changes": "the biaxial strain", "about": "These values are gathered from the members' own records, and the series may have further members that aren't given here. A pair of members is compared in the methods that have both. The methods disagree on it if two put it in opposite orders, each by more than any stated margin, and it's otherwise too close to tell if one is within that margin. Signs are counted likewise. A percentage is null where the mean size is within the margin. Agreement between methods doesn't show that they're right.", "quantities": [{"quantity": "the highest energy on the straight path, in mJ/m²", "methods_and_checks": [{"for": ["−2% of biaxial strain", "+2% of biaxial strain"], "about": "r²SCAN relaxed a member in the DFT code, with plane waves and PAW, and any other functional is a single point on that structure, scaled to its own volume but for HSE06 and TASK. The strain lies in the fault's plane, and the crystal is free along the normal. The energy of slip hasn't been checked against measurements. The effect of strain or of carriers hasn't been checked against measurements."}, {"for": ["none"], "about": "r²SCAN relaxed a member in the DFT code, with plane waves and PAW, and any other functional is a single point on that structure, scaled to its own volume but for HSE06 and TASK. The energy of slip hasn't been checked against measurements."}], "members": [{"member": "−2% of biaxial strain", "r2SCAN": 242.0, "PBEsol": 240.0, "RPBE": 207.0, "LDA": 249.0}, {"member": "none", "r2SCAN": 338.0, "PBEsol": 332.0, "RPBE": 285.0, "LDA": 345.0}, {"member": "+2% of biaxial strain", "r2SCAN": 422.0, "PBEsol": 412.0, "RPBE": 352.0, "LDA": 430.0}], "agreement": {"margin": 5.0, "all methods": {"on_each_member's_sign": {"agree": 3, "disagree": 0}, "on_each_pair's_order": {"agree": 3, "disagree": 0}}, "PBEsol against r2SCAN": {"on_each_member's_sign": {"agree": 3, "disagree": 0}, "on_each_pair's_order": {"agree": 3, "disagree": 0}, "mean_difference": -6.0, "mean_absolute_difference_as_percent_of_the_mean_size": 1.8, "mean_absolute_difference_in_changes_between_members_as_percent_of_their_mean_size": 4.4}, "RPBE against r2SCAN": {"on_each_member's_sign": {"agree": 3, "disagree": 0}, "on_each_pair's_order": {"agree": 3, "disagree": 0}, "mean_difference": -52.7, "mean_absolute_difference_as_percent_of_the_mean_size": 15.8, "mean_absolute_difference_in_changes_between_members_as_percent_of_their_mean_size": 19.4}, "LDA against r2SCAN": {"on_each_member's_sign": {"agree": 3, "disagree": 0}, "on_each_pair's_order": {"agree": 3, "disagree": 0}, "mean_difference": 7.33, "mean_absolute_difference_as_percent_of_the_mean_size": 2.2, "mean_absolute_difference_in_changes_between_members_as_percent_of_their_mean_size": 0.6}}}]}